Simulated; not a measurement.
{"formula": "Rh2RuO6", "space_group": "P4_2/mnm", "property": "plasma frequency and Fermi velocity", "method": {"name": "r²SCAN", "program": "The DFT code and BoltzTraP2 26.3.1", "known_error": "In our tests on 28 metals, its plasma frequencies missed the measured ones by 13% in the median and were mostly too high, most of all in the magnets Fe and FeSn, at 1.7 and 2.6 times the measured."}, "notes": ["BoltzTraP2 interpolated the bands from 126 irreducible k-points. The sums over the Fermi surface are at 300 K, without spin–orbit coupling. The plasma frequency is Drude's, unscreened. All electrons are taken to have one mean free path λ, which isn't calculated. Correlations that make electrons heavier are left out.", "These are the figures of the magnetic order that is given, and can change much with that order.", "The remaining notes are on the crystal's structure and ground state.", "Without a U, r²SCAN can turn an insulating oxide or halide with moments into a metal.", "r²SCAN can give a metal moments that are too large, or that the real one lacks, and can choose the wrong order."], "caution": "The crystal's structure or ground state is in some doubt; see the notes after the results.", "values": {"plasma_frequency_eV": 2.04, "rms_fermi_velocity_1e5_m_per_s": 2.11, "resistivity_times_mean_free_path_1e-16_ohm_m2": 27.5, "lowest_plasma_frequency_eV": 1.79, "highest_plasma_frequency_eV": 2.15, "resistivity_times_mean_free_path_along_best_axis_1e-16_ohm_m2": 25.7, "resistivity_times_mean_free_path_along_worst_axis_1e-16_ohm_m2": 31.9, "spin_polarisation_of_current_percent": -64}, "structure": {"cell": {"a": 4.487, "c": 9.278}, "sites": [["Rh", "4e", 0, 0, 0.333], ["Ru", "2a", 0, 0, 0], ["O", "4f", 0.3015, 0.3015, 0], ["O", "8j", 0.3088, 0.3088, 0.3352]], "relaxed_in": "r²SCAN", "starting_structure": "a guess, made by putting other elements into another crystal's structure, and relaxing or resizing it with learned potentials"}, "ground_state": {"method": "r²SCAN", "program": "dft", "energy_above_hull_meV_per_atom": 0, "magnetic_order": "ferrimagnetic", "kind_of_order_is_decided_in_this_method": false}, "notes_on_the_results": {"notes": ["The plasma frequency is 2.15 eV in the ab plane and 1.79 along c, with a root mean square of 2.04.", "The resistivity times λ is 25.7 × 10⁻¹⁶ Ω m² in the ab plane and 31.9 along c, with a harmonic mean of 27.5.", "The mean plasma frequency is 0.86 eV for the majority spin and 1.84 eV for the minority spin, which add in squares. In these sums the two spins have 0.09 and 0.28 states per eV and atom, with root-mean-square velocities of 1.78 and 2.21 × 10⁵ m/s. With one relaxation time, the current's spin polarisation is 64%, in favour of the minority spin.", "The remaining notes are on the crystal's structure and ground state.", "The magnetic order is undecided, since the lowest states are too close to rank with confidence."]}, "run_times": {"this_property": ["r²SCAN single point with band energies, 3 runs (18 atoms, 486 k-points, spin-polarised): from 14 s (bands at 50 k-points) to 42 s (bands at 320 k-points) on 16 vCPUs (AMD EPYC), summing to 85 s.", "BoltzTraP2, band interpolation and Boltzmann transport, 2 runs (18 atoms, 14 bands): 4 s (50 irreducible k-points) and 4 s (126 irreducible k-points) on 4 vCPUs (AMD EPYC).", "Together these used 23 vCPU-minutes."]}}